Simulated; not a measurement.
{"formula": "SrSbO3", "space_group": "P2_1/c", "property": "Bader charges", "method": {"name": "r²SCAN, with Bader's analysis of the density", "program": "our DFT code", "known_error": "In our tests on over 100 crystals, our DFT code's and VASP's mean charges of an element differed by 0.01 e in the median, and by about 0.3 e at most, in perchlorates, where our DFT code's match a calculation with all the electrons."}, "notes": ["Sites are numbered by element in the order of the structure's list, and are given only where an element's atoms differ by 0.05 e or more.", "A Bader charge is not an oxidation state: in a salt it's usually smaller, and in an alloy it also counts how the atoms share the space.", "Our own script averages the atoms' charges, and gives any maximum of the density on a bond between two like atoms of a non-metal or metalloid to those atoms.", "The values leave out spin–orbit coupling.", "The remaining notes are on the crystal's structure and ground state.", "The gap in r²SCAN is typically 20 to 30% too narrow, by our tests."], "structure": {"cell": {"a": 5.834, "b": 5.922, "c": 10.116, "beta": 125.02}, "sites": [["Sr", "4e", 0.2402, 0.0406, 0.7499], ["Sb", "2a", 0, 0, 0], ["Sb", "2d", 0.5, 0, 0.5], ["O", "4e", 0.1436, 0.2249, 0.4526], ["O", "4e", 0.2321, 0.6957, 0.4571], ["O", "4e", 0.3188, 0.0269, 0.2338]], "relaxed_in": "r²SCAN", "starting_structure": "a guess, made by putting other elements into another crystal's structure, and relaxing or resizing it with learned potentials"}, "values": {"mean_charges_e": {"Sr": 1.63, "Sb": 2.49, "O": -1.37}, "charges_of_unlike_sites_e": {"Sb1": 2.95, "Sb2": 2.02}, "mean_basin_volumes_Å3": {"Sr": 16.6, "Sb": 12.1, "O": 14.3}}, "ground_state": {"method": "r²SCAN", "program": "our DFT code", "energy_above_hull_meV_per_atom": 128, "magnetic_order": "none"}, "run_times": {"this_property": ["Our DFT code, r²SCAN single point with Bader charges (20 atoms, 150 k-points): 10 s on 16 vCPUs (AMD EPYC)."]}}